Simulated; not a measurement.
{"material": "P6₃/mmc MoS₂(0001) on R-3m NaScO₂(0001)", "family": "junctions of semiconductors and insulators", "design": {"substrate": "NaScO2", "film": "MoS2", "fit": 1}, "method": "One abrupt interface between two stoichiometric slabs in vacuum, at 0 K, with the film strained to the substrate. Indices are on the axes of each space group's standard setting. Each crystal was relaxed beforehand in r²SCAN+rVV10 in VASP. The learned potential PET-MAD ranked its faces and endings, and with D3 chose the arrangement, and but for magnetic metals and some other magnets set the film's thinning and inner displacements and each slab's far face, which DFT holds as they are. r²SCAN+rVV10 in our DFT code (PAW, 480 eV, dipole correction) relaxed up to 6 Å on each side of the interface, and the same atoms of each slab alone, for up to three pairs of endings. The values are those of the pair with the highest work of separation less the cost of its two cuts, which is the potential's less what the bare slabs gain in DFT. Band edges are those of the unstrained bulk crystals in HSE06, plus any spin–orbit shift from r²SCAN in VASP, lined up by the atoms' potentials in each slab's middle, and followed to the interface along any field there.", "check_against_measurements": {"summary": "The valence offsets were compared with published measurements on 103 pairs, whatever face was measured, and the conduction offsets on 40, many of them derived from measured gaps. They were 0.91 and 0.93 eV off (root mean square). Half of the valence offsets were within 0.38 eV, but 19 missed by over 1 eV, and the worst by 3.9 eV. Sorted afterwards, those with a face that is said to be made neutral by a partly filled plane, or with a warning of a field, did no better than predicting no change, and those with a gap of over 6 eV were about 1.2 eV off. The work and the dipole are unchecked. About a fifth of the library was added after this comparison: most of its magnets, ordered alloys and semimetals, every crystal of over 24 atoms, and those with Pr, Nd or a noble gas.", "properties": {"valence offset": {"bar": "missed, with a mean error in a change of 0.92 eV, against a bar of 0.35 and 1.76 for predicting no change", "least_change_taken_as_resolved": "0.95 eV"}, "conduction offset": {"bar": "missed, with a mean error in a change of 0.70 eV, against a bar of 0.35 and 1.42 for predicting no change", "least_change_taken_as_resolved": "0.95 eV"}}}, "known_limit": "Our DFT code often warns that a k-mesh, which is shifted off Γ, lacks the crystal's symmetry. For 107 bulk crystals with that warning, the HSE06 gaps were within 0.1 eV of VASP's. Its effect on the slabs is untested.", "warnings": ["Nothing tests how far the two crystals would react in time, or whether this interface could be grown. Other faces, endings or oxygen contents can give very different values."], "caution": "Some of these results are doubtful; see the notes after them.", "substrate": {"formula": "NaScO2", "space_group": "R-3m", "lattice_lengths_A": [3.155, 3.155, 16.061], "face": "(0001)", "cells_in_the_ending": 2, "outer_planes_before_relaxing": "Na, O₂ at 1.6 Å, Sc₂ at 2.7 Å", "on_the_relaxed_bare_face": "each element's outermost atom lies at a depth of 0.0 Å for Na, 1.3 Å for O and 2.3 Å for Sc", "hse06_gap_eV": 5.79, "r2scan_rvv10_gap_without_spin_orbit_coupling_eV": 4.54, "spin_orbit_coupling_included": false, "bare_ionisation_energy_eV": 2.89, "bare_electron_affinity_eV": -2.9}, "film": {"formula": "MoS2", "space_group": "P6_3/mmc", "lattice_lengths_A": [3.175, 3.175, 12.402], "face": "(0001)", "cells_in_the_ending": 1, "outer_planes_before_relaxing": "S, Mo at 1.6 Å", "on_the_relaxed_bare_face": "each element's outermost atom lies at a depth of 0.0 Å for S and 1.6 Å for Mo", "note": "The lattice lengths are the unstrained crystal's, and the bare levels the strained film's.", "hse06_gap_eV": 1.45, "r2scan_rvv10_gap_without_spin_orbit_coupling_eV": 1.01, "spin_orbit_coupling_included": true, "bare_ionisation_energy_eV": 5.7, "bare_electron_affinity_eV": 4.26}, "fit": "2 cells of MoS₂(0001) on 2 of NaScO₂(0001), with [11-20] along [11-20], in 17.2 Å² and 56 atoms; the film is strained by −0.6% and −0.6% in the plane and +0.9% along its normal", "values": {"valence_offset_eV": -0.38, "conduction_offset_eV": -4.72, "work_of_separation_J_per_m2": 0.41, "shortest_distance_across_A": 3.03, "interface_dipole_eV": 2.43, "alignment": "staggered (type II), with the lower conduction edge in MoS₂ and the higher valence edge in NaScO₂"}, "standard_errors": {}, "definitions": {"valence_offset_eV": "The film's valence edge less the substrate's.", "conduction_offset_eV": "The film's conduction edge less the substrate's.", "work_of_separation_J_per_m2": "The energy to part the interface into two relaxed slabs, with the film still strained.", "shortest_distance_across_A": "The shortest distance between an atom of the substrate and one of the film.", "interface_dipole_eV": "How far joining raises the film's levels against the substrate's, from where a common vacuum level puts them."}, "search": ["the learned potential PET-MAD, with D3's dispersion, relaxed 32 placings, and has a work of separation of 0.91 J/m² for this one", "NaScO₂(0001) is made neutral by a partly filled outer plane, and ends, before relaxing and in 2 cells of its face, in Na, O₂ at 1.6 Å, Sc₂ at 2.7 Å", "MoS₂ ends, before relaxing and in one cell of its face, in S, Mo at 1.6 Å"], "other_endings": [], "bonding": "shortest distance across 3.03 Å (S–Na, the film's atom first); contacts within 1.17 times their covalent radii and 0.7 Å of both atoms' shortest: S–Na 17.4 per nm² at 3.03–3.06 Å", "structure": {"cell_A": [[-1.578, 2.732, 0.0], [-4.732, -2.732, 0.0], [0.0, 0.0, 60.48]], "symbols": "Na O O Sc Sc O O Na Na O O Sc Sc O O Na Na O O Sc Sc O O Na Na O O Sc Sc O O Na S Mo S S Mo S S Mo S S Mo S S Mo S S Mo S S Mo S S Mo S", "substrate_atoms": 32, "positions_from_the_learned_potential_A": [[-4.79, 0.88, 7.71], [-6.28, 0.02, 9.11], [-3.2, -0.02, 9.01], [-1.55, -0.9, 10.07], [-4.75, -0.92, 10.2], [-4.71, 0.92, 11.26], [-1.6, 0.9, 11.23], [-3.15, 0.0, 12.78], [-1.59, 2.73, 12.8], [-4.73, -0.91, 14.37], [-3.16, 1.82, 14.37], [-1.58, 0.91, 15.48], [-4.73, 0.91, 15.48], [-3.16, -0.0, 16.59], [-1.58, 2.73, 16.59], [-3.16, 1.82, 18.16], [-4.73, -0.91, 18.16], [-4.73, 0.91, 19.72], [-1.58, 0.91, 19.72], [-6.31, -0.0, 20.83], [-3.16, -0.0, 20.83], [-3.16, 1.82, 21.94], [-4.73, -0.91, 21.94], [-1.57, 0.91, 23.57], [-3.17, -1.82, 23.59], [-3.18, -0.01, 25.06], [-4.71, -2.72, 25.09], [-4.76, -0.92, 26.29], [-1.57, -0.9, 26.16], [-1.62, 0.89, 27.21], [-3.12, -1.79, 27.3], [-3.1, 0.04, 28.7], [-3.13, -1.79, 52.77], [-4.7, -0.88, 51.21], [-3.13, -1.79, 49.65], [-4.7, -0.88, 46.6], [-3.12, -1.79, 45.04], [-4.7, -0.88, 43.48], [-3.13, -1.79, 40.34], [-4.7, -0.88, 38.78], [-3.13, -1.79, 37.22], [-4.7, -0.88, 34.22], [-3.13, -1.8, 32.66], [-4.7, -0.89, 31.1], [-1.55, 0.94, 52.77], [-1.55, -0.88, 51.21], [-1.55, 0.94, 49.65], [-1.55, -0.88, 46.6], [-1.55, 0.94, 45.04], [-1.54, -0.88, 43.48], [-1.55, 0.94, 40.34], [-1.55, -0.88, 38.78], [-1.55, 0.94, 37.22], [-1.54, -0.88, 34.21], [-1.54, 0.94, 32.65], [-1.54, -0.88, 31.1]], "relaxed_positions_A": [[-4.79, 0.88, 7.71], [-6.28, 0.02, 9.11], [-3.2, -0.02, 9.01], [-1.55, -0.9, 10.07], [-4.75, -0.92, 10.2], [-4.71, 0.92, 11.26], [-1.6, 0.9, 11.23], [-3.15, 0.0, 12.78], [-1.59, 2.73, 12.8], [-4.73, -0.91, 14.37], [-3.16, 1.82, 14.37], [-1.58, 0.91, 15.48], [-4.73, 0.91, 15.48], [-3.16, 0.0, 16.59], [-1.58, 2.73, 16.59], [-3.16, 1.82, 18.16], [-4.73, -0.91, 18.16], [-4.73, 0.91, 19.72], [-1.58, 0.91, 19.72], [-6.31, 0.0, 20.83], [-3.16, 0.0, 20.83], [-3.16, 1.82, 21.94], [-4.73, -0.91, 21.94], [-1.57, 0.92, 23.52], [-3.17, -1.83, 23.54], [-3.18, -0.01, 25.08], [-4.71, -2.72, 25.11], [-4.76, -0.92, 26.28], [-1.57, -0.9, 26.15], [-1.61, 0.89, 27.23], [-3.11, -1.79, 27.33], [-3.1, 0.04, 28.65], [-3.13, -1.8, 52.87], [-4.7, -0.89, 51.31], [-3.13, -1.8, 49.75], [-4.7, -0.89, 46.69], [-3.12, -1.8, 45.13], [-4.7, -0.89, 43.57], [-3.13, -1.79, 40.44], [-4.7, -0.88, 38.88], [-3.13, -1.79, 37.32], [-4.71, -0.89, 34.22], [-3.13, -1.8, 32.66], [-4.7, -0.89, 31.08], [-1.55, 0.93, 52.87], [-1.55, -0.89, 51.31], [-1.55, 0.93, 49.75], [-1.55, -0.89, 46.69], [-1.55, 0.93, 45.13], [-1.55, -0.89, 43.57], [-1.55, 0.94, 40.44], [-1.55, -0.88, 38.88], [-1.55, 0.94, 37.32], [-1.55, -0.88, 34.22], [-1.55, 0.94, 32.65], [-1.55, -0.89, 31.09]], "largest_force_eV_per_A": 0.013}, "notes_on_the_results": {"warnings": ["Alone, the slab of NaScO₂ has states deep in its gap, as a face that isn't fully reconstructed does. Its bare levels, the dipole and the work may therefore be far from a real surface's, and so may the line-up where the crystals hardly bond."]}, "run_times": ["structure search with the learned potential PET-MAD and D3 (56 atoms): 103 s on 16 vCPUs (AMD EPYC).", "r²SCAN+rVV10 potentials and edges of a bulk crystal in our DFT code, 2 runs (4 to 6 atoms): 4 to 5 s each on 16 vCPUs (AMD EPYC, Intel Xeon).", "HSE06 band edges of a bulk crystal in our DFT code, 2 runs (4 to 6 atoms): 6 s each on 16 vCPUs (AMD EPYC).", "r²SCAN+rVV10 relaxation of a slab in our DFT code, 3 runs (24 to 56 atoms): 37 to 401 s each on 16 vCPUs (AMD EPYC, Intel Xeon).", "r²SCAN+rVV10 single point of a slab in our DFT code, 3 runs (24 to 56 atoms): 8 to 129 s each on 16 vCPUs (AMD EPYC, Intel Xeon)."]}